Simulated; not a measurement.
{"formula": "Rb2Cu2CrS4", "space_group": "P4_2/mcm", "property": "effective masses", "method": {"name": "r²SCAN without spin–orbit coupling or phonons, as the bare bands' conductivity masses, averaged over each edge's carriers at 300 K", "program": "The DFT code and BoltzTraP2 26.3.1", "known_error": "We have no test on magnets, whose masses depend strongly on the functional."}, "notes": ["A carrier's mass is the harmonic mean over directions.", "The distance to the next band is the least at one k-point, among the states within 0.1 eV of the edge.", "A density-of-states mass is that of one band with both spins which would hold as many carriers.", "The moments are held in their order, which a real crystal may have lost at 300 K. Another order, even of nearly the same energy, can halve or double a heavy mass.", "The remaining notes are on the crystal's structure and ground state.", "r²SCAN can choose the wrong magnetic order, or give one to a crystal that really has none."], "caution": "Some of these results are doubtful; see the notes after them.", "values": {"electron_mass_mₑ": 0.87, "electron_masses_by_direction_mₑ": {"in the ab plane": 1.6, "along c": 0.45}, "electron_density_of_states_mass_mₑ": 0.62, "effective_density_of_conduction_states_at_300_K_per_cm3": 1.2e+19, "conduction_bottom_at": "Γ", "distance_to_the_next_conduction_band_of_its_spin_eV": 0.4, "distance_to_the_conduction_bottom_of_the_other_spin_eV": 0.81, "hole_mass_mₑ": 1.2, "hole_masses_by_direction_mₑ": {"in the ab plane": 0.85, "along c": 6.8}, "hole_density_of_states_mass_mₑ": 0.89, "effective_density_of_valence_states_at_300_K_per_cm3": 2.1e+19, "valence_top_at": "M", "distance_to_the_next_valence_band_of_its_spin_eV": 0.0, "distance_to_the_valence_top_of_the_other_spin_eV": 0.54}, "structure": {"cell": {"a": 5.615, "c": 13.009}, "sites": [["Rb", "4i", 0.2619, 0.2619, 0], ["Cu", "4e", 0, 0.5, 0.25], ["Cr", "2b", 0, 0, 0.25], ["S", "8o", 0.232, 0.232, 0.3435]], "relaxed_in": "r²SCAN", "starting_structure": "a guess, made by putting other elements into another crystal's structure, and relaxing or resizing it with learned potentials"}, "ground_state": {"method": "r²SCAN", "program": "dft", "energy_above_hull_meV_per_atom": 0, "magnetic_order": "ferromagnetic", "kind_of_order_is_decided_in_this_method": false}, "notes_on_the_results": {"notes": ["The gap of these bands, 0.26 eV, is well under HSE06's, 1.19, but HSE06 can overstate the gaps of such compounds, so either may be the nearer.", "The real crystal may be a metal, without these band edges.", "The remaining notes are on the crystal's structure and ground state.", "The magnetic order is undecided, since the lowest states are too close to rank with confidence.", "The gap depends on the order: in r²SCAN and on the same k-points, another state, with opposed spins and no net moment, has a gap that is 0.18 eV wider.", "Calculated moments can open a gap as narrow as this crystal's in one that is really a metal, as r²SCAN's do in TaSe₂, though a real gap may also be wider."]}, "run_times": {"this_property": ["r²SCAN single point with band energies, 6 runs (18 atoms, 100 k-points, spin-polarised): from 9 s (bands at 24 k-points) to 88 s (bands at 320 k-points) on 16 vCPUs, summing to 4.5 min.", "BoltzTraP2, band interpolation and Boltzmann transport (18 atoms, 9 bands, 338 irreducible k-points): 6 s on 4 vCPUs (AMD EPYC).", "Together these used 73 vCPU-minutes."]}}